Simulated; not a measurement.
{"material": "P6/mmm LaCu₂(10-11) on F-43m ZnSe(110)", "family": "metals on semiconductors and insulators", "design": {"substrate": "ZnSe", "film": "LaCu2", "fit": 1}, "method": "One abrupt interface between two stoichiometric slabs in vacuum, at 0 K, with the film strained to the substrate. Indices are on the axes of each space group's standard setting. Each crystal was relaxed beforehand in r²SCAN+rVV10 in VASP. The learned potential PET-MAD ranked its faces and endings, and with D3 chose the arrangement, and but for magnetic metals and some other magnets set the film's thinning and inner displacements and each slab's far face, which DFT holds as they are. r²SCAN+rVV10 in our DFT code (PAW, 480 eV, dipole correction) relaxed up to 6 Å on each side of the interface, and the same atoms of each slab alone, for up to three pairs of endings. The values are those of the pair with the highest work of separation less the cost of its two cuts, which is the potential's less what the bare slabs gain in DFT. Band edges are those of the unstrained bulk crystals in HSE06, plus any spin–orbit shift from r²SCAN in VASP, lined up by the atoms' potentials in each slab's middle, and followed to the interface along any field there.", "check_against_measurements": {"summary": "The barriers were compared with published measurements on 249 pairs, whatever face was measured and with a pair's two barriers related by its measured gap, and were 0.45 eV off for electrons and 0.53 for holes (root mean square), with the largest misses on wide gaps. Their differences between two substrates under one metal beat predicting none, though for electrons only narrowly without the gaps of over 5 eV, but those between two metals on one substrate didn't: they were 0.44 eV off against 0.38, though 70% of those measured at 0.2 eV or more had the right sign. The works were compared with those of 62 pairs, mostly from liquid drops on ceramics or glass and then raised by 28% (the median by which the solid metals' calculated surface energies exceed their liquids' measured surface tensions), and were 0.76 J/m² too high on average, most of all on nitrides, SiC and diamond, and their differences were worse than predicting none (1.04 against 0.54 J/m²). The dipole is unchecked. Where two metals' barriers were calculated to differ by 0.65 eV or more, the measured difference was typically a third of that, so a ranking of metals is the calculation's, and may not hold in real contacts. The 25 electron barriers that were calculated at 0.6 eV or less, with 1.5 eV or more for holes, were 0.5 eV too low on average. About a fifth of the library was added after this comparison: most of its magnets, ordered alloys and semimetals, every crystal of over 24 atoms, and those with Pr, Nd or a noble gas. Eleven electron barriers with those metals, seven of them Cr's, were then 0.77 eV off, or 0.43 without Cr on BN, which was 2.2 eV too low. Three more were stopped unfinished.", "properties": {"electron barrier": {"bar": "missed, with an error in a change of substrate of 0.63 eV, against a bar of 0.40 and 1.31 for predicting no change", "least_change_taken_as_resolved": "0.65 eV"}, "hole barrier": {"bar": "missed, with an error in a change of substrate of 0.80 eV, against a bar of 0.40 and 1.71 for predicting no change", "least_change_taken_as_resolved": "0.8 eV"}}, "failed": {"a barrier's change between two metals on one substrate": "an error of 0.44 eV, against a bar of 0.40 and 0.38 for predicting no change", "work of separation": "an error in a change of 1.04 J/m², against a bar of 0.45 and 0.54 for predicting no change"}}, "known_limit": "Against measurements of liquid metals on crystals with a gap, this method's works of separation did worse than predicting no change. They are those of ideal, clean faces, and can be many times the measured ones, above all on diamond, SiC and nitrides. Our DFT code often warns that a k-mesh, which is shifted off Γ, lacks the crystal's symmetry. For 107 bulk crystals with that warning, the HSE06 gaps were within 0.1 eV of VASP's. Its effect on the slabs is untested.", "warnings": ["Nothing tests how far the two crystals would react in time, or whether this interface could be grown. Other faces, endings or oxygen contents can give very different values."], "caution": "Some of these results are doubtful; see the notes after them.", "substrate": {"formula": "ZnSe", "space_group": "F-43m", "lattice_lengths_A": [5.645, 5.645, 5.645], "face": "(110)", "cells_in_the_ending": 1, "outer_planes_before_relaxing": "ZnSe, ZnSe at 2.0 Å", "on_the_relaxed_bare_face": "each element's outermost atom lies at a depth of 0.0 Å for Se and 0.6 Å for Zn", "hse06_gap_eV": 2.34, "r2scan_rvv10_gap_without_spin_orbit_coupling_eV": 1.87, "spin_orbit_coupling_included": true, "bare_ionisation_energy_eV": 6.18, "bare_electron_affinity_eV": 3.83}, "film": {"formula": "LaCu2", "space_group": "P6/mmm", "lattice_lengths_A": [4.283, 4.283, 3.848], "face": "(10-11)", "cells_in_the_ending": 1, "outer_planes_before_relaxing": "Cu, La at 0.4 Å, Cu at 0.9 Å, Cu at 2.7 Å", "on_the_relaxed_bare_face": "each element's outermost atom lies at a depth of 0.0 Å for Cu and 0.2 Å for La", "note": "The lattice lengths are the unstrained crystal's, and the bare levels the strained film's.", "bare_work_function_eV": 3.18}, "fit": "4 cells of LaCu₂(10-11) on 4 of ZnSe(110), with [11-2-3] along [001], in 90.1 Å² and 140 atoms; the film is strained by +1.5% and −3.0% in the plane and +1.4% along its normal", "values": {"electron_barrier_eV": 0.76, "hole_barrier_eV": 1.58, "work_of_separation_J_per_m2": 1.55, "shortest_distance_across_A": 2.39, "interface_dipole_eV": -1.41}, "standard_errors": {}, "definitions": {"electron_barrier_eV": "The substrate's conduction edge less the Fermi level.", "hole_barrier_eV": "The Fermi level less the substrate's valence edge.", "work_of_separation_J_per_m2": "The energy to part the interface into two relaxed slabs, with the film still strained.", "shortest_distance_across_A": "The shortest distance between an atom of the substrate and one of the film.", "interface_dipole_eV": "How far joining raises the film's levels against the substrate's, from where a common vacuum level puts them."}, "search": ["the learned potential PET-MAD, with D3's dispersion, relaxed 32 placings, and has a work of separation of 1.56 J/m² for this one", "ZnSe ends, before relaxing and in one cell of its face, in ZnSe, ZnSe at 2.0 Å", "LaCu₂ ends, before relaxing and in one cell of its face, in Cu, La at 0.4 Å, Cu at 0.9 Å, Cu at 2.7 Å"], "other_endings": [], "bonding": "shortest distance across 2.39 Å (Cu–Zn, the film's atom first); contacts within 1.17 times their covalent radii and 0.7 Å of both atoms' shortest: Cu–Zn 13.3 per nm² at 2.39–2.85 Å, Cu–Se 3.3 per nm² at 2.54–2.85 Å, La–Se 8.9 per nm² at 2.94–3.16 Å, La–Zn 1.1 per nm² at 3.15 Å", "structure": {"cell_A": [[0.0, 5.645, 0.0], [-15.966, 0.0, 0.0], [0.0, 0.0, 44.8]], "symbols": "Zn Se Zn Se Zn Se Zn Se Zn Se Zn Se Zn Se Zn Se Zn Se Zn Se Zn Se Zn Se Zn Se Zn Se Zn Se Zn Se Zn Se Zn Se Zn Se Zn Se Zn Se Zn Se Zn Se Zn Se Zn Se Zn Se Zn Se Zn Se Zn Se Zn Se Zn Se Zn Se Zn Se Zn Se Zn Se Zn Se Zn Se Zn Se Zn Se Zn Se Cu La Cu Cu La Cu Cu La Cu Cu La Cu Cu La Cu Cu La Cu Cu La Cu Cu La Cu Cu La Cu Cu La Cu Cu La Cu Cu La Cu Cu La Cu Cu La Cu Cu La Cu Cu La Cu Cu La Cu Cu La Cu Cu La Cu Cu La Cu", "substrate_atoms": 80, "positions_from_the_learned_potential_A": [[-9.98, 3.24, 7.46], [-7.99, 4.36, 6.83], [-11.97, 5.63, 8.9], [-9.98, 1.41, 9.0], [-9.98, 2.83, 11.0], [-11.97, 4.25, 10.96], [-11.97, 0.0, 12.97], [-9.98, 1.41, 12.97], [-9.98, 2.82, 14.97], [-11.97, 4.23, 14.97], [-11.97, 0.0, 16.96], [-9.98, 1.41, 16.96], [-9.98, 2.82, 18.96], [-11.97, 4.23, 18.96], [-11.96, 0.02, 20.94], [-9.98, 1.44, 20.97], [-10.0, 2.92, 22.89], [-11.99, 4.35, 23.02], [-11.83, 5.5, 25.28], [-10.22, 1.73, 25.01], [-5.99, 3.24, 7.46], [-3.99, 4.36, 6.83], [-7.98, 5.63, 8.9], [-5.99, 1.41, 9.0], [-5.99, 2.83, 11.0], [-7.98, 4.25, 10.96], [-7.98, 0.0, 12.97], [-5.99, 1.41, 12.97], [-5.99, 2.82, 14.97], [-7.98, 4.23, 14.97], [-7.98, 0.0, 16.96], [-5.99, 1.41, 16.96], [-5.99, 2.82, 18.96], [-7.98, 4.23, 18.96], [-8.0, 0.01, 20.94], [-5.99, 1.36, 20.91], [-6.05, 2.79, 22.82], [-7.98, 4.27, 22.95], [-7.42, 4.85, 25.29], [-6.27, 1.56, 24.96], [-2.0, 3.24, 7.46], [-0.0, 4.36, 6.83], [-3.99, 5.63, 8.9], [-2.0, 1.41, 9.0], [-1.99, 2.83, 11.0], [-3.99, 4.25, 10.96], [-3.99, 0.0, 12.97], [-2.0, 1.41, 12.97], [-2.0, 2.82, 14.97], [-3.99, 4.23, 14.97], [-3.99, 0.0, 16.96], [-2.0, 1.41, 16.96], [-2.0, 2.82, 18.96], [-3.99, 4.23, 18.96], [-3.98, 5.64, 20.94], [-1.97, 1.36, 20.91], [-2.01, 2.81, 22.79], [-4.04, 4.16, 22.92], [-3.42, 3.67, 25.26], [-2.33, 1.3, 24.82], [-13.97, 3.24, 7.46], [-11.98, 4.36, 6.83], [-15.96, 5.63, 8.9], [-13.97, 1.41, 9.0], [-13.97, 2.83, 11.0], [-15.97, 4.25, 10.96], [0.0, 0.0, 12.97], [-13.97, 1.41, 12.97], [-13.97, 2.82, 14.97], [0.0, 4.23, 14.97], [0.0, 0.0, 16.96], [-13.97, 1.41, 16.96], [-13.97, 2.82, 18.96], [0.0, 4.23, 18.96], [-15.94, 5.63, 20.95], [-13.96, 1.41, 20.95], [-13.94, 2.92, 22.82], [-0.01, 4.24, 22.99], [-15.6, 5.21, 25.27], [-14.12, 1.61, 24.92], [-11.26, 0.45, 37.97], [-12.46, 3.16, 37.85], [-13.59, 0.27, 37.33], [-14.33, 4.11, 35.75], [-11.46, 5.5, 35.1], [-12.63, 2.6, 34.79], [-13.27, 1.02, 32.96], [-10.43, 2.38, 32.5], [-11.58, 5.16, 32.04], [-12.26, 3.59, 30.14], [-13.51, 0.74, 29.88], [-10.61, 1.89, 29.35], [-11.45, 0.07, 27.79], [-8.28, 1.96, 27.18], [-13.75, 5.49, 26.93], [-15.25, 1.86, 37.97], [-0.48, 4.58, 37.85], [-1.61, 1.68, 37.33], [-2.36, 5.52, 35.75], [-15.45, 1.26, 35.1], [-0.66, 4.01, 34.79], [-1.3, 2.43, 32.96], [-14.42, 3.79, 32.5], [-15.57, 0.92, 32.04], [-0.21, 4.98, 30.31], [-1.45, 2.21, 29.98], [-14.52, 3.59, 29.07], [-15.9, 5.35, 27.96], [-12.28, 2.86, 26.99], [-1.79, 5.14, 26.49], [-3.28, 3.27, 37.97], [-4.47, 0.34, 37.85], [-5.61, 3.09, 37.33], [-6.35, 1.29, 35.75], [-3.47, 2.67, 35.1], [-4.65, 5.42, 34.79], [-5.29, 3.84, 32.96], [-2.45, 5.2, 32.5], [-3.6, 2.33, 32.04], [-4.13, 0.7, 30.19], [-5.36, 3.52, 29.85], [-2.25, 5.1, 29.01], [-3.29, 3.41, 27.64], [-0.38, 2.48, 26.67], [-5.58, 3.38, 26.58], [-7.27, 4.68, 37.97], [-8.47, 1.75, 37.85], [-9.6, 4.5, 37.33], [-10.34, 2.7, 35.75], [-7.46, 4.08, 35.1], [-8.64, 1.19, 34.79], [-9.28, 5.25, 32.96], [-6.44, 0.97, 32.5], [-7.59, 3.75, 32.04], [-8.28, 2.11, 30.3], [-9.43, 4.85, 29.88], [-6.52, 0.65, 29.42], [-7.24, 4.74, 27.7], [-4.41, 0.57, 27.05], [-9.53, 4.73, 26.74]], "relaxed_positions_A": [[-9.98, 3.24, 7.46], [-7.99, 4.36, 6.83], [-11.97, 5.63, 8.9], [-9.98, 1.41, 9.0], [-9.98, 2.83, 11.0], [-11.97, 4.25, 10.96], [-11.97, 0.0, 12.97], [-9.98, 1.41, 12.97], [-9.98, 2.82, 14.97], [-11.97, 4.23, 14.97], [-11.97, 0.0, 16.96], [-9.98, 1.41, 16.96], [-9.98, 2.82, 18.96], [-11.97, 4.23, 18.96], [-11.96, 0.01, 20.96], [-9.99, 1.44, 20.96], [-10.02, 2.88, 22.93], [-12.0, 4.34, 23.03], [-11.9, 5.48, 25.27], [-10.2, 1.6, 24.99], [-5.99, 3.24, 7.46], [-3.99, 4.36, 6.83], [-7.98, 5.63, 8.9], [-5.99, 1.41, 9.0], [-5.99, 2.83, 11.0], [-7.98, 4.25, 10.96], [-7.98, 0.0, 12.97], [-5.99, 1.41, 12.97], [-5.99, 2.82, 14.97], [-7.98, 4.23, 14.97], [-7.98, 0.0, 16.96], [-5.99, 1.41, 16.96], [-5.99, 2.82, 18.96], [-7.98, 4.23, 18.96], [-8.01, 0.01, 20.96], [-5.99, 1.36, 20.9], [-6.05, 2.79, 22.84], [-8.0, 4.26, 22.95], [-7.38, 4.89, 25.26], [-6.28, 1.56, 24.95], [-2.0, 3.24, 7.46], [-0.0, 4.36, 6.83], [-3.99, 5.63, 8.9], [-2.0, 1.41, 9.0], [-1.99, 2.83, 11.0], [-3.99, 4.25, 10.96], [-3.99, 0.0, 12.97], [-2.0, 1.41, 12.97], [-2.0, 2.82, 14.97], [-3.99, 4.23, 14.97], [-3.99, 0.0, 16.96], [-2.0, 1.41, 16.96], [-2.0, 2.82, 18.96], [-3.99, 4.23, 18.96], [-3.98, 5.63, 20.97], [-1.98, 1.37, 20.9], [-2.03, 2.82, 22.81], [-4.06, 4.18, 22.95], [-3.36, 3.61, 25.3], [-2.3, 1.31, 24.82], [-13.97, 3.24, 7.46], [-11.98, 4.36, 6.83], [-15.96, 5.63, 8.9], [-13.97, 1.41, 9.0], [-13.97, 2.83, 11.0], [-15.97, 4.25, 10.96], [0.0, 0.0, 12.97], [-13.97, 1.41, 12.97], [-13.97, 2.82, 14.97], [0.0, 4.23, 14.97], [0.0, 0.0, 16.96], [-13.97, 1.41, 16.96], [-13.97, 2.82, 18.96], [0.0, 4.23, 18.96], [-15.94, 5.64, 20.96], [-13.96, 1.41, 20.93], [-13.97, 2.92, 22.83], [-0.04, 4.25, 22.99], [-15.63, 5.29, 25.25], [-14.09, 1.59, 24.89], [-11.28, 0.42, 38.04], [-12.47, 3.14, 37.92], [-13.6, 0.24, 37.4], [-14.35, 4.08, 35.82], [-11.47, 5.47, 35.17], [-12.65, 2.58, 34.86], [-13.29, 0.99, 33.03], [-10.45, 2.36, 32.57], [-11.6, 5.13, 32.11], [-12.25, 3.58, 30.2], [-13.47, 0.74, 29.94], [-10.61, 1.87, 29.4], [-11.42, 0.02, 27.79], [-8.31, 1.98, 27.21], [-13.74, 5.33, 26.99], [-15.27, 1.83, 38.04], [-0.5, 4.55, 37.92], [-1.63, 1.65, 37.4], [-2.37, 5.5, 35.82], [-15.46, 1.24, 35.17], [-0.67, 3.99, 34.86], [-1.32, 2.4, 33.03], [-14.44, 3.77, 32.57], [-15.59, 0.9, 32.11], [-0.22, 4.99, 30.33], [-1.43, 2.2, 29.97], [-14.49, 3.64, 29.08], [-15.89, 5.4, 27.97], [-12.24, 2.78, 26.99], [-1.78, 5.11, 26.52], [-3.3, 3.24, 38.04], [-4.49, 0.32, 37.92], [-5.62, 3.06, 37.4], [-6.37, 1.26, 35.82], [-3.49, 2.65, 35.17], [-4.67, 5.4, 34.86], [-5.31, 3.82, 33.03], [-2.46, 5.18, 32.57], [-3.61, 2.31, 32.11], [-4.13, 0.69, 30.22], [-5.37, 3.51, 29.89], [-2.26, 5.09, 29.04], [-3.33, 3.4, 27.67], [-0.34, 2.54, 26.65], [-5.57, 3.39, 26.55], [-7.29, 4.65, 38.04], [-8.48, 1.73, 37.92], [-9.61, 4.47, 37.4], [-10.36, 2.67, 35.82], [-7.48, 4.06, 35.17], [-8.66, 1.16, 34.86], [-9.3, 5.23, 33.03], [-6.46, 0.94, 32.57], [-7.61, 3.72, 32.11], [-8.28, 2.09, 30.35], [-9.43, 4.84, 29.89], [-6.52, 0.64, 29.44], [-7.24, 4.75, 27.68], [-4.42, 0.54, 27.02], [-9.52, 4.76, 26.65]], "largest_force_eV_per_A": 0.041}, "notes_on_the_results": {"warnings": ["The joined cell has rearranged, moving an atom of Zn in ZnSe by 2.2 Å and an atom of Cu in LaCu₂ by 2.3 Å, and another search could end elsewhere."]}, "run_times": ["structure search with the learned potential PET-MAD and D3 (140 atoms): 326 s on 16 vCPUs (AMD EPYC).", "r²SCAN+rVV10 potentials and edges of a bulk crystal in our DFT code (2 atoms): 5 s on 16 vCPUs (Intel Xeon).", "HSE06 band edges of a bulk crystal in our DFT code (2 atoms): 6 s on 16 vCPUs (AMD EPYC).", "r²SCAN+rVV10 relaxation of a slab in our DFT code, 3 runs (60 to 140 atoms): 43 to 1,518 s each on 16 vCPUs (AMD EPYC, Intel Xeon).", "r²SCAN+rVV10 single point of a slab in our DFT code, 3 runs (60 to 140 atoms): 58 to 444 s each on 16 vCPUs (AMD EPYC, Intel Xeon)."]}